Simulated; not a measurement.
{"material": "P-62m Pd₂Si(10-10) on P4mm BaTiO₃(110)", "family": "metals on semiconductors and insulators", "design": {"substrate": "BaTiO3", "film": "Pd2Si", "fit": 1}, "method": "One abrupt interface between two stoichiometric slabs in vacuum, at 0 K, with the film strained to the substrate. Each crystal was relaxed beforehand in r²SCAN+rVV10 in VASP. The learned potential PET-MAD ranked its faces and endings, and with D3 chose the arrangement, and but for a ferromagnet set the film's thinning and inner displacements and each slab's far face, which DFT holds as they are. r²SCAN+rVV10 in our DFT code (PAW, 480 eV, dipole correction) relaxed up to 6 Å on each side of the interface, and the same atoms of each slab alone, for up to three pairs of endings. The values are those of the pair with the highest work of separation less what its two cuts cost in the potential. Band edges are those of the unstrained bulk crystals in HSE06, plus any spin–orbit shift from r²SCAN in VASP, lined up by the atoms' potentials in each slab's middle, and followed to the interface along any field there.", "check_against_measurements": {"summary": "The barriers were compared with published measurements on 249 pairs, whatever face was measured and with a pair's two barriers related by its measured gap, and were 0.45 eV off for electrons and 0.53 for holes (root mean square), with the largest misses on wide gaps. Their differences between two substrates under one metal beat predicting none, though for electrons only narrowly without the gaps of over 5 eV, but those between two metals on one substrate didn't: they were 0.44 eV off against 0.38, though 70% of those measured at 0.2 eV or more had the right sign. The works were compared with those of 62 pairs, mostly from liquid drops on ceramics or glass and then raised by 28% (the median by which the solid metals' calculated surface energies exceed their liquids' measured surface tensions), and were 0.76 J/m² too high on average, most of all on nitrides, SiC and diamond, and their differences were worse than predicting none (1.04 against 0.54 J/m²). The dipole is unchecked. Where two metals' barriers were calculated to differ by 0.65 eV or more, the measured difference was typically a third of that, so a ranking of metals is the calculation's, and may not hold in real contacts. The 25 electron barriers that were calculated at 0.6 eV or less, with 1.5 eV or more for holes, were 0.5 eV too low on average. About a fifth of the library was added after this comparison: most of its magnets, ordered alloys and semimetals, every crystal of over 24 atoms, and those with Pr, Nd or a noble gas. Eleven electron barriers with those metals, seven of them Cr's, were then 0.77 eV off, or 0.43 without Cr on BN, which was 2.2 eV too low. Three more were stopped unfinished.", "properties": {"electron barrier": {"bar": "missed, with an error in a change of substrate of 0.63 eV, against a bar of 0.40 and 1.31 for predicting no change", "least_change_taken_as_resolved": "0.65 eV"}, "hole barrier": {"bar": "missed, with an error in a change of substrate of 0.80 eV, against a bar of 0.40 and 1.71 for predicting no change", "least_change_taken_as_resolved": "0.8 eV"}}, "failed": {"a barrier's change between two metals on one substrate": "an error of 0.44 eV, against a bar of 0.40 and 0.38 for predicting no change", "work of separation": "an error in a change of 1.04 J/m², against a bar of 0.45 and 0.54 for predicting no change"}}, "known_limit": "An outer plane is only partly filled on BaTiO₃(110) (which keeps O of a plane of O₂). Such a face's bare levels may be far from a real surface's, and so may the line-up where the crystals hardly bond. Against measurements of liquid metals on crystals with a gap, this method's works of separation did worse than predicting no change. They are those of ideal, clean faces, and can be many times the measured ones, above all on diamond, SiC and nitrides. Where a line on other endings gives only their values, their warnings weren't printed. Such an ending may have a field, charge in its bands, next to no gap or rearranged atoms, as about half of those in a test of junctions did.", "warnings": ["Nothing tests whether the two crystals would react, or whether this interface could be grown. Other faces, endings or oxygen contents can give very different values."], "caution": "Some of these results are doubtful; see the notes after them.", "substrate": {"formula": "BaTiO3", "space_group": "P4mm", "lattice_lengths_A": [3.976, 3.976, 4.038], "face": "(110)", "cells_in_the_ending": 1, "outer_planes_before_relaxing": "O, BaTiO at 1.4 Å, O₂ at 2.8 Å", "hse06_gap_eV": 3.28, "spin_orbit_coupling_included": true, "bare_ionisation_energy_eV": 6.91, "bare_electron_affinity_eV": 3.62}, "film": {"formula": "Pd2Si", "space_group": "P-62m", "lattice_lengths_A": [6.466, 6.466, 3.492], "face": "(10-10)", "cells_in_the_ending": 1, "outer_planes_before_relaxing": "Pd, Si at 0.3 Å, Pd at 0.7 Å, Pd₂Si at 2.2 Å", "bare_work_function_eV": 4.75}, "fit": "4 cells of Pd₂Si(10-10) on 4 of BaTiO₃(110), with [0001] along [1-11], in 90.8 Å² and 248 atoms; the film is strained by +4.3% and −3.5% in the plane and −0.1% along its normal", "values": {"electron_barrier_eV": 0.04, "hole_barrier_eV": 3.24, "work_of_separation_J_per_m2": 1.13, "shortest_distance_across_A": 1.67, "interface_dipole_eV": 1.08}, "standard_errors": {"work_of_separation_J_per_m2": 0.06, "electron_barrier_eV": 0.2, "hole_barrier_eV": 0.2, "interface_dipole_eV": 0.05}, "definitions": {"electron_barrier_eV": "The substrate's conduction edge less the Fermi level.", "hole_barrier_eV": "The Fermi level less the substrate's valence edge.", "work_of_separation_J_per_m2": "The energy to part the interface into two relaxed slabs, with the film still strained.", "shortest_distance_across_A": "The shortest distance between an atom of the substrate and one of the film.", "interface_dipole_eV": "How far joining raises the film's levels against the substrate's, from where a common vacuum level puts them.", "standard_errors": "Rough allowances for tied endings, a field in a slab or charge in r²SCAN's bands. They aren't statistical, and leave out the method's own error."}, "search": ["the learned potential PET-MAD, with D3's dispersion, relaxed 48 placings of 3 pairs of endings, and has a work of separation of 1.35 J/m² for this one", "BaTiO₃ ends, before relaxing and in one cell of its face, in O, BaTiO at 1.4 Å, O₂ at 2.8 Å", "Pd₂Si ends, before relaxing and in one cell of its face, in Pd, Si at 0.3 Å, Pd at 0.7 Å, Pd₂Si at 2.2 Å"], "other_endings": ["in the same DFT with Pd₂Si ending in Pd, Si at 0.4 Å, Pd at 0.7 Å, Pd at 1.9 Å, which ranks 0.01 J/m² behind: electron barrier 0.06 eV, hole barrier 3.22 eV, dipole +0.98 eV and work of separation 1.26 J/m²", "in the same DFT with Pd₂Si ending in Pd₂Si, Pd at 1.5 Å, Si at 1.9 Å, Pd at 2.2 Å, which ranks 0.06 J/m² behind: electron barrier 0.05 eV, hole barrier 3.23 eV, dipole +1.02 eV and work of separation 1.20 J/m²", "another pair of endings ties with the first, in this ranking or in the potential's alone, so its values could have come first"], "bonding": "shortest distance across 1.67 Å (Si–O, the film's atom first); contacts within 1.17 times their covalent radii and 0.7 Å of both atoms' shortest: Si–O 2.2 per nm² at 1.67 Å, Pd–O 1.1 per nm² at 2.24 Å, Pd–Ba 4.4 per nm² at 3.11–3.68 Å, Pd–Ti 1.1 per nm² at 3.14 Å, Si–Ba 2.2 per nm² at 3.36–3.57 Å", "structure": {"cell_A": [[4.038, 5.623, 0.0], [-12.114, 5.623, 0.0], [0.0, 0.0, 50.4]], "symbols": "O Ba Ti O O O Ba Ti O O O Ba Ti O O O Ba Ti O O O Ba Ti O O O Ba Ti O O O Ba Ti O O O Ba Ti O O O Ba Ti O O O Ba Ti O O O Ba Ti O O O Ba Ti O O O Ba Ti O O O Ba Ti O O O Ba Ti O O O Ba Ti O O O Ba Ti O O O Ba Ti O O O Ba Ti O O O Ba Ti O O O Ba Ti O O O Ba Ti O O O Ba Ti O O O Ba Ti O O O Ba Ti O O O Ba Ti O O O Ba Ti O O O Ba Ti O O Pd Si Pd Pd Pd Si Pd Si Pd Pd Si Pd Pd Pd Si Pd Si Pd Pd Si Pd Pd Pd Si Pd Si Pd Pd Si Pd Pd Pd Si Pd Si Pd Pd Si Pd Pd Pd Si Pd Si Pd Pd Si Pd Pd Pd Si Pd Si Pd Pd Si Pd Pd Pd Si Pd Si Pd Pd Si Pd Pd Pd Si Pd Si Pd Pd Si Pd Pd Pd Si Pd Si Pd Pd Si Pd Pd Pd Si Pd Si Pd Pd Si Pd Pd Pd Si Pd Si Pd Pd Si Pd Pd Pd Si Pd Si Pd", "substrate_atoms": 140, "positions_from_the_learned_potential_A": [[-6.1, 7.02, 7.14], [-8.08, 5.62, 8.16], [-6.02, 8.22, 8.41], [-4.11, 8.55, 8.32], [-6.12, 9.98, 9.65], [-6.09, 7.08, 9.81], [-8.06, 8.41, 11.16], [-5.97, 5.54, 11.12], [-4.13, 5.61, 11.12], [-6.1, 7.03, 12.54], [-6.1, 9.84, 12.54], [-8.06, 5.62, 13.95], [-5.99, 8.43, 13.95], [-4.12, 8.43, 13.95], [-6.1, 9.84, 15.36], [-6.1, 7.03, 15.36], [-8.06, 8.43, 16.76], [-5.99, 5.62, 16.76], [-4.12, 5.62, 16.76], [-6.1, 7.03, 18.17], [-6.1, 9.84, 18.17], [-8.06, 5.62, 19.57], [-5.99, 8.43, 19.57], [-4.12, 8.43, 19.57], [-6.1, 9.86, 21.04], [-6.11, 7.06, 21.0], [-8.06, 8.44, 22.35], [-6.0, 5.55, 22.4], [-4.15, 5.64, 22.44], [-6.14, 7.07, 23.81], [-6.13, 9.93, 23.93], [-8.13, 5.59, 25.36], [-6.05, 8.36, 25.07], [-4.22, 8.48, 25.21], [-6.28, 7.14, 26.59], [-2.06, 7.02, 7.14], [-4.04, 5.62, 8.16], [-1.98, 8.22, 8.41], [-4.11, 2.93, 8.32], [-6.12, 4.35, 9.65], [-2.05, 7.08, 9.81], [-4.02, 8.41, 11.16], [-1.93, 5.54, 11.12], [-0.09, 5.61, 11.12], [-2.06, 7.03, 12.54], [-6.1, 4.22, 12.54], [-4.03, 5.62, 13.95], [-5.99, 2.81, 13.95], [-4.12, 2.81, 13.95], [-6.1, 4.22, 15.36], [-2.06, 7.03, 15.36], [-4.03, 8.43, 16.76], [-1.95, 5.62, 16.76], [-0.08, 5.62, 16.76], [-2.06, 7.03, 18.17], [-6.1, 4.22, 18.17], [-4.03, 5.62, 19.57], [-5.99, 2.81, 19.57], [-4.12, 2.81, 19.57], [-6.1, 4.21, 21.03], [-2.06, 7.04, 21.0], [-4.04, 8.44, 22.38], [-1.94, 5.67, 22.37], [-0.1, 5.66, 22.44], [-2.09, 7.11, 23.76], [-6.17, 4.34, 23.88], [-4.08, 5.63, 25.29], [-1.94, 8.3, 25.21], [-4.15, 2.91, 25.14], [-2.03, 7.02, 26.47], [-10.14, 7.02, 7.14], [-8.08, 11.24, 8.16], [-10.05, 8.22, 8.41], [-8.15, 8.55, 8.32], [1.96, 4.35, 9.65], [-10.13, 7.08, 9.81], [0.02, 2.79, 11.16], [-10.01, 5.54, 11.12], [-8.17, 5.61, 11.12], [-10.14, 7.03, 12.54], [1.97, 4.22, 12.54], [-12.1, 5.62, 13.95], [-10.03, 8.43, 13.95], [-8.16, 8.43, 13.95], [1.97, 4.22, 15.36], [-10.14, 7.03, 15.36], [0.01, 2.81, 16.76], [-10.03, 5.62, 16.76], [-8.16, 5.62, 16.76], [-10.14, 7.03, 18.17], [1.97, 4.22, 18.17], [-12.1, 5.62, 19.57], [-10.03, 8.43, 19.57], [-8.16, 8.43, 19.57], [1.98, 4.24, 21.04], [-10.14, 7.04, 21.0], [0.03, 2.84, 22.34], [-10.02, 5.62, 22.36], [-8.18, 5.64, 22.42], [-10.12, 7.11, 23.75], [1.97, 4.37, 23.88], [0.04, 0.08, 25.29], [-9.99, 8.35, 25.11], [-8.15, 8.58, 25.17], [-10.17, 7.14, 26.42], [-2.06, 1.4, 7.14], [-0.0, 5.62, 8.16], [-1.98, 2.59, 8.41], [-0.07, 2.93, 8.32], [-2.08, 4.35, 9.65], [-2.05, 1.46, 9.81], [-4.02, 2.79, 11.16], [2.1, 5.54, 11.12], [3.95, 5.61, 11.12], [-2.06, 1.41, 12.54], [-2.06, 4.22, 12.54], [0.01, 5.62, 13.95], [-1.95, 2.81, 13.95], [-0.08, 2.81, 13.95], [-2.06, 4.22, 15.36], [-2.06, 1.41, 15.36], [-4.03, 2.81, 16.76], [2.09, 5.62, 16.76], [3.95, 5.62, 16.76], [-2.06, 1.41, 18.17], [-2.06, 4.22, 18.17], [0.01, 5.62, 19.57], [-1.95, 2.81, 19.57], [-0.08, 2.81, 19.57], [-2.05, 4.24, 21.05], [-2.06, 1.44, 21.02], [-4.03, 2.83, 22.37], [2.11, 5.58, 22.38], [3.95, 5.66, 22.43], [-2.04, 1.46, 23.86], [-2.08, 4.38, 23.95], [0.07, 5.72, 25.34], [-1.89, 2.85, 25.01], [-0.07, 2.97, 25.12], [-2.07, 2.14, 26.75], [1.1, 2.59, 43.26], [-1.2, 2.17, 42.99], [-3.03, 3.76, 42.79], [-0.69, 4.06, 41.27], [0.07, 1.14, 41.12], [-2.64, 5.67, 41.33], [-2.98, 3.71, 39.78], [-1.12, 2.24, 39.37], [1.46, 2.23, 38.99], [-1.12, 4.4, 37.87], [-10.73, 5.68, 37.53], [-0.46, 1.6, 37.16], [-10.25, 7.51, 35.67], [-2.47, 3.25, 35.68], [-0.12, 3.55, 35.67], [-0.46, 1.6, 34.19], [-3.66, 4.28, 33.82], [-1.12, 4.4, 33.48], [1.45, 2.15, 32.38], [-1.08, 2.29, 31.97], [-2.96, 3.77, 31.57], [-0.82, 3.89, 29.84], [0.06, 1.1, 30.17], [-2.71, 5.69, 30.06], [-3.22, 3.91, 28.49], [-1.3, 2.02, 28.23], [1.07, 2.7, 28.07], [-5.97, 3.99, 43.26], [-4.23, 9.2, 42.99], [-10.09, 5.16, 42.79], [-7.76, 5.46, 41.27], [-2.95, 8.17, 41.12], [-9.7, 7.08, 41.33], [-10.05, 5.11, 39.78], [-4.15, 9.27, 39.37], [-5.61, 3.64, 38.99], [-8.18, 5.81, 37.87], [-1.65, 7.09, 37.53], [-3.49, 8.63, 37.16], [-5.2, 3.29, 35.67], [-9.54, 4.66, 35.68], [-7.18, 4.95, 35.67], [-3.49, 8.63, 34.19], [-10.73, 5.68, 33.82], [-8.19, 5.81, 33.48], [-5.56, 3.61, 32.4], [-4.12, 9.33, 32.0], [-9.99, 5.11, 31.5], [-7.8, 5.61, 29.8], [-2.95, 8.34, 30.23], [-9.74, 7.11, 29.98], [-10.22, 5.12, 28.5], [-4.28, 9.3, 28.38], [-6.04, 4.12, 27.92], [3.12, 5.4, 43.26], [0.82, 4.98, 42.99], [-1.01, 6.57, 42.79], [1.33, 6.87, 41.27], [2.09, 3.95, 41.12], [-4.65, 2.86, 41.33], [-0.96, 6.52, 39.78], [0.9, 5.05, 39.37], [3.48, 5.04, 38.99], [-3.14, 1.59, 37.87], [-8.71, 8.49, 37.53], [1.56, 4.41, 37.16], [-8.23, 10.32, 35.67], [-0.45, 6.06, 35.68], [1.9, 6.36, 35.67], [1.56, 4.41, 34.19], [-1.64, 7.09, 33.82], [-3.14, 1.59, 33.48], [3.51, 5.04, 32.37], [0.88, 5.13, 32.05], [-1.0, 6.48, 31.52], [-2.71, 1.33, 30.11], [1.97, 3.95, 30.36], [-4.64, 2.9, 30.06], [-1.03, 6.63, 28.59], [0.78, 5.06, 28.54], [3.07, 5.17, 28.15], [-3.95, 6.8, 43.26], [-6.25, 6.39, 42.99], [-8.07, 7.97, 42.79], [-5.74, 8.27, 41.27], [-4.97, 5.35, 41.12], [-7.68, 9.89, 41.33], [-8.03, 7.92, 39.78], [-6.17, 6.46, 39.37], [-3.59, 6.45, 38.99], [-6.17, 8.62, 37.87], [-3.66, 4.28, 37.53], [-5.51, 5.82, 37.16], [-3.18, 6.1, 35.67], [-7.52, 7.47, 35.68], [-5.16, 7.77, 35.67], [-5.51, 5.82, 34.19], [-8.71, 8.49, 33.82], [-6.17, 8.62, 33.48], [-3.64, 6.52, 32.3], [-6.2, 6.45, 31.98], [-8.05, 7.9, 31.56], [-5.76, 8.19, 30.02], [-5.09, 5.32, 30.22], [-7.72, 9.87, 30.11], [-8.16, 8.14, 28.55], [-6.2, 6.54, 28.15], [-3.86, 6.8, 28.22]], "relaxed_positions_A": [[-6.1, 7.02, 7.14], [-8.08, 5.62, 8.16], [-6.02, 8.22, 8.41], [-4.11, 8.55, 8.32], [-6.12, 9.98, 9.65], [-6.09, 7.08, 9.81], [-8.06, 8.41, 11.16], [-5.97, 5.54, 11.12], [-4.13, 5.61, 11.12], [-6.1, 7.03, 12.54], [-6.1, 9.84, 12.54], [-8.06, 5.62, 13.95], [-5.99, 8.43, 13.95], [-4.12, 8.43, 13.95], [-6.1, 9.84, 15.36], [-6.1, 7.03, 15.36], [-8.06, 8.43, 16.76], [-5.99, 5.62, 16.76], [-4.12, 5.62, 16.76], [-6.1, 7.03, 18.17], [-6.1, 9.84, 18.17], [-8.06, 5.62, 19.57], [-5.99, 8.43, 19.57], [-4.12, 8.43, 19.57], [-6.11, 9.85, 21.03], [-6.12, 7.05, 20.98], [-8.06, 8.44, 22.36], [-6.01, 5.54, 22.39], [-4.15, 5.62, 22.42], [-6.14, 7.07, 23.79], [-6.13, 9.93, 23.93], [-8.13, 5.58, 25.35], [-6.06, 8.34, 25.07], [-4.22, 8.45, 25.2], [-6.3, 7.11, 26.57], [-2.06, 7.02, 7.14], [-4.04, 5.62, 8.16], [-1.98, 8.22, 8.41], [-4.11, 2.93, 8.32], [-6.12, 4.35, 9.65], [-2.05, 7.08, 9.81], [-4.02, 8.41, 11.16], [-1.93, 5.54, 11.12], [-0.09, 5.61, 11.12], [-2.06, 7.03, 12.54], [-6.1, 4.22, 12.54], [-4.03, 5.62, 13.95], [-5.99, 2.81, 13.95], [-4.12, 2.81, 13.95], [-6.1, 4.22, 15.36], [-2.06, 7.03, 15.36], [-4.03, 8.43, 16.76], [-1.95, 5.62, 16.76], [-0.08, 5.62, 16.76], [-2.06, 7.03, 18.17], [-6.1, 4.22, 18.17], [-4.03, 5.62, 19.57], [-5.99, 2.81, 19.57], [-4.12, 2.81, 19.57], [-6.11, 4.21, 21.01], [-2.07, 7.03, 20.98], [-4.04, 8.43, 22.39], [-1.96, 5.68, 22.37], [-0.1, 5.65, 22.43], [-2.12, 7.09, 23.72], [-6.18, 4.34, 23.84], [-4.13, 5.58, 25.27], [-1.99, 8.25, 25.24], [-4.2, 2.86, 25.13], [-2.07, 6.89, 26.4], [-10.14, 7.02, 7.14], [-8.08, 11.24, 8.16], [-10.05, 8.22, 8.41], [-8.15, 8.55, 8.32], [1.96, 4.35, 9.65], [-10.13, 7.08, 9.81], [0.02, 2.79, 11.16], [-10.01, 5.54, 11.12], [-8.17, 5.61, 11.12], [-10.14, 7.03, 12.54], [1.97, 4.22, 12.54], [-12.1, 5.62, 13.95], [-10.03, 8.43, 13.95], [-8.16, 8.43, 13.95], [1.97, 4.22, 15.36], [-10.14, 7.03, 15.36], [0.01, 2.81, 16.76], [-10.03, 5.62, 16.76], [-8.16, 5.62, 16.76], [-10.14, 7.03, 18.17], [1.97, 4.22, 18.17], [-12.1, 5.62, 19.57], [-10.03, 8.43, 19.57], [-8.16, 8.43, 19.57], [1.98, 4.23, 21.03], [-10.15, 7.03, 20.98], [0.02, 2.83, 22.34], [-10.03, 5.62, 22.35], [-8.19, 5.63, 22.4], [-10.13, 7.09, 23.72], [1.96, 4.35, 23.87], [0.03, 0.03, 25.28], [-10.02, 8.31, 25.1], [-8.16, 8.54, 25.15], [-10.19, 7.09, 26.39], [-2.06, 1.4, 7.14], [-0.0, 5.62, 8.16], [-1.98, 2.59, 8.41], [-0.07, 2.93, 8.32], [-2.08, 4.35, 9.65], [-2.05, 1.46, 9.81], [-4.02, 2.79, 11.16], [2.1, 5.54, 11.12], [3.95, 5.61, 11.12], [-2.06, 1.41, 12.54], [-2.06, 4.22, 12.54], [0.01, 5.62, 13.95], [-1.95, 2.81, 13.95], [-0.08, 2.81, 13.95], [-2.06, 4.22, 15.36], [-2.06, 1.41, 15.36], [-4.03, 2.81, 16.76], [2.09, 5.62, 16.76], [3.95, 5.62, 16.76], [-2.06, 1.41, 18.17], [-2.06, 4.22, 18.17], [0.01, 5.62, 19.57], [-1.95, 2.81, 19.57], [-0.08, 2.81, 19.57], [-2.06, 4.23, 21.04], [-2.07, 1.43, 21.02], [-4.05, 2.83, 22.39], [2.09, 5.58, 22.39], [3.95, 5.65, 22.42], [-2.06, 1.43, 23.89], [-2.09, 4.36, 23.96], [0.03, 5.7, 25.31], [-1.9, 2.85, 25.02], [-0.07, 2.92, 25.09], [-2.09, 2.41, 26.84], [1.14, 2.62, 43.29], [-1.16, 2.21, 43.02], [-2.99, 3.79, 42.82], [-0.65, 4.09, 41.3], [0.11, 1.17, 41.15], [-2.6, 5.71, 41.35], [-2.95, 3.74, 39.81], [-1.08, 2.28, 39.4], [1.5, 2.27, 39.02], [-1.08, 4.44, 37.9], [-10.69, 5.72, 37.56], [-0.42, 1.63, 37.19], [-10.21, 7.55, 35.7], [-2.43, 3.29, 35.7], [-0.08, 3.58, 35.7], [-0.42, 1.64, 34.22], [-3.63, 4.31, 33.85], [-1.08, 4.44, 33.51], [1.55, 2.15, 32.44], [-1.03, 2.31, 32.0], [-2.92, 3.77, 31.58], [-0.78, 3.91, 29.87], [0.13, 1.19, 30.22], [-2.67, 5.72, 30.07], [-3.19, 3.93, 28.54], [-1.21, 2.11, 28.23], [1.1, 2.76, 28.03], [-5.93, 4.03, 43.29], [-4.19, 9.24, 43.02], [-10.06, 5.2, 42.82], [-7.72, 5.5, 41.3], [-2.92, 8.2, 41.15], [-9.66, 7.12, 41.35], [-10.01, 5.15, 39.81], [-4.11, 9.31, 39.4], [-5.57, 3.67, 39.02], [-8.15, 5.84, 37.9], [-1.61, 7.13, 37.56], [-3.45, 8.66, 37.19], [-5.17, 3.33, 35.7], [-9.5, 4.69, 35.7], [-7.15, 4.99, 35.7], [-3.45, 8.67, 34.22], [-10.69, 5.72, 33.85], [-8.15, 5.84, 33.51], [-5.52, 3.61, 32.42], [-4.12, 9.29, 32.03], [-9.94, 5.12, 31.51], [-7.72, 5.67, 29.81], [-2.94, 8.33, 30.27], [-9.67, 7.14, 29.98], [-10.18, 5.13, 28.54], [-4.23, 9.33, 28.38], [-6.0, 4.15, 27.99], [3.16, 5.44, 43.29], [0.86, 5.02, 43.02], [-0.97, 6.61, 42.82], [1.37, 6.9, 41.3], [2.13, 3.98, 41.15], [-4.62, 2.9, 41.35], [-0.93, 6.55, 39.81], [0.94, 5.09, 39.4], [3.51, 5.08, 39.02], [-3.1, 1.63, 37.9], [-8.67, 8.53, 37.56], [1.6, 4.45, 37.19], [-8.19, 10.36, 35.7], [-0.41, 6.1, 35.7], [1.94, 6.4, 35.7], [1.6, 4.45, 34.22], [-1.61, 7.13, 33.85], [-3.1, 1.63, 33.51], [3.57, 5.05, 32.39], [0.94, 5.17, 32.06], [-0.93, 6.52, 31.53], [-2.64, 1.37, 30.08], [1.99, 3.96, 30.36], [-4.64, 2.93, 30.07], [-1.01, 6.66, 28.6], [0.79, 5.1, 28.54], [3.07, 5.29, 28.2], [-3.91, 6.84, 43.29], [-6.21, 6.43, 43.02], [-8.04, 8.01, 42.82], [-5.7, 8.31, 41.3], [-4.94, 5.39, 41.15], [-7.65, 9.93, 41.35], [-7.99, 7.96, 39.81], [-6.13, 6.5, 39.4], [-3.55, 6.49, 39.02], [-6.13, 8.65, 37.9], [-3.63, 4.31, 37.56], [-5.47, 5.85, 37.19], [-3.15, 6.14, 35.7], [-7.48, 7.5, 35.7], [-5.13, 7.8, 35.7], [-5.47, 5.85, 34.22], [-8.67, 8.53, 33.85], [-6.13, 8.66, 33.51], [-3.54, 6.48, 32.37], [-6.15, 6.49, 32.01], [-7.98, 7.96, 31.57], [-5.73, 8.21, 29.98], [-5.02, 5.39, 30.26], [-7.71, 9.94, 30.11], [-8.13, 8.23, 28.53], [-6.16, 6.56, 28.15], [-3.82, 6.84, 28.2]], "largest_force_eV_per_A": 0.038}, "notes_on_the_results": {"warnings": ["The Fermi level has reached r²SCAN's own conduction band, whose carriers hold it back, so the barriers are less sure. The edges are read just behind the relaxed atoms."]}, "run_times": ["structure search with the learned potential PET-MAD and D3 (248 atoms): 755 s on 16 vCPUs (AMD EPYC).", "r²SCAN+rVV10 potentials and edges of a bulk crystal in our DFT code (5 atoms): 7 s on 16 vCPUs (Intel Xeon).", "HSE06 band edges of a bulk crystal in our DFT code (5 atoms): 14 s on 16 vCPUs (Intel Xeon).", "r²SCAN+rVV10 relaxation of a slab in our DFT code, 7 runs (108 to 248 atoms): 264 to 1,925 s each on 16 vCPUs (AMD EPYC, Intel Xeon).", "r²SCAN+rVV10 single point of a slab in our DFT code, 3 runs (248 atoms): 773 to 924 s each on 60 vCPUs (AMD EPYC).", "r²SCAN+rVV10 single point of a slab in our DFT code, 4 runs (108 to 140 atoms): 192 to 641 s each on 16 vCPUs (AMD EPYC, Intel Xeon)."]}